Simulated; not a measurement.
{"formula": "La3Pd2Cu", "space_group": "P2_1/m", "property": "magnetic ground state among collinear orders", "method": {"name": "r²SCAN", "program": "dft", "known_error": "On metals with no moment on V to Ni or in an f shell in our tests, it told rightly whether a magnet has a net moment or is an antiferromagnet in 4 of 7, gave moments to 7 of 18 that have no magnetic order, and made weak magnets' moments several times too large. Its competing phases and elements may have used any of our builds. Put on one zero, their energies agreed within 0.13 meV per atom in nine of ten, but about one magnetic run in fifty ended in another state."}, "notes": ["The moments are spins alone, and a site's is that within a sphere whose radius is about 0.4 of its atom's shortest bond.", "A label such as La2 counts that element's sites, in the structure's order.", "The polarisation is averaged over about 0.1 eV."], "caution": "Some of these results are doubtful; see the notes after them.", "structure": {"cell": {"a": 5.785, "b": 4.684, "c": 11.374, "beta": 97.48}, "sites": [["La", "2e", 0.0836, 0.25, 0.2901], ["La", "2e", 0.2429, 0.25, 0.9544], ["La", "2e", 0.3847, 0.25, 0.6211], ["Pd", "2e", 0.5512, 0.25, 0.1887], ["Pd", "2e", 0.8521, 0.25, 0.5325], ["Cu", "2e", 0.708, 0.25, 0.8563]], "relaxed_in": "r²SCAN", "starting_structure": "a guess, made by putting other elements into another crystal's structure, and relaxing or resizing it with learned potentials"}, "values": {"magnetic_order": "ferromagnetic", "kind_of_order_is_decided_in_this_method": false, "net_moment_μB_per_formula_unit": 0.27, "magnetisation_T": 0.02, "site_moments_μB": {"La2": 0.05}, "spin_polarisation_at_fermi_level_percent": 9, "list_of_orders": [{"order": "parallel spins", "energy_meV_per_magnetic_atom": 0}, {"order": "no moments", "energy_meV_per_magnetic_atom": 2.5}]}, "ground_state": {"method": "r²SCAN", "program": "dft", "energy_above_hull_meV_per_atom": 8}, "notes_on_the_results": {"notes": ["By their coarse meshes of k-points, the list's energies can be several meV off.", "Learned potentials relaxed some other structures of this formula and put them higher, and DFT didn't calculate them, so one may still be lower.", "The magnetic order is undecided, since the lowest states are too close to rank with confidence. The values are for one of them. DFT often gives a metal weak moments that the real one lacks, so this one's may not be real.", "This is the lowest state found from 11 collinear starts. The list's distances and energies, per magnetic atom, are from rougher runs with fewer k-points, on the structure relaxed from parallel spins. With the two compared states relaxed and with the full k-points, the best other state lies 0.7 meV per magnetic atom higher. The atoms that count as magnetic here are 2/3 of the La."]}}